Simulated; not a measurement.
{"material": "Pnma SrNbO₃(100) on P-4m2 Si₃Ge(112) [diamond structure (110)]", "family": "metals on semiconductors and insulators", "design": {"substrate": "Si3Ge", "film": "SrNbO3", "fit": 1}, "method": "One abrupt interface between two stoichiometric slabs in vacuum, at 0 K, with the film strained to the substrate. Indices are on the axes of each space group's standard setting. Each crystal was relaxed beforehand in r²SCAN+rVV10 in VASP. The learned potential PET-MAD ranked its faces and endings, and with D3 chose the arrangement, and but for magnetic metals and some other magnets set the film's thinning and inner displacements and each slab's far face, which DFT holds as they are. r²SCAN+rVV10 in our DFT code (PAW, 480 eV, dipole correction) relaxed up to 6 Å on each side of the interface, and the same atoms of each slab alone, for up to three pairs of endings. The values are those of the pair with the highest work of separation less the cost of its two cuts, which is the potential's less what the bare slabs gain in DFT. Band edges are those of the unstrained bulk crystals in HSE06, plus any spin–orbit shift from r²SCAN in VASP, lined up by the atoms' potentials in each slab's middle, and followed to the interface along any field there.", "check_against_measurements": {"summary": "The barriers were compared with published measurements on 249 pairs, whatever face was measured and with a pair's two barriers related by its measured gap, and were 0.45 eV off for electrons and 0.53 for holes (root mean square), with the largest misses on wide gaps. Their differences between two substrates under one metal beat predicting none, though for electrons only narrowly without the gaps of over 5 eV, but those between two metals on one substrate didn't: they were 0.44 eV off against 0.38, though 70% of those measured at 0.2 eV or more had the right sign. The works were compared with those of 62 pairs, mostly from liquid drops on ceramics or glass and then raised by 28% (the median by which the solid metals' calculated surface energies exceed their liquids' measured surface tensions), and were 0.76 J/m² too high on average, most of all on nitrides, SiC and diamond, and their differences were worse than predicting none (1.04 against 0.54 J/m²). The dipole is unchecked. Where two metals' barriers were calculated to differ by 0.65 eV or more, the measured difference was typically a third of that, so a ranking of metals is the calculation's, and may not hold in real contacts. The 25 electron barriers that were calculated at 0.6 eV or less, with 1.5 eV or more for holes, were 0.5 eV too low on average. About a fifth of the library was added after this comparison: most of its magnets, ordered alloys and semimetals, every crystal of over 24 atoms, and those with Pr, Nd or a noble gas. Eleven electron barriers with those metals, seven of them Cr's, were then 0.77 eV off, or 0.43 without Cr on BN, which was 2.2 eV too low. Three more were stopped unfinished.", "properties": {"electron barrier": {"bar": "missed, with an error in a change of substrate of 0.63 eV, against a bar of 0.40 and 1.31 for predicting no change", "least_change_taken_as_resolved": "0.65 eV"}, "hole barrier": {"bar": "missed, with an error in a change of substrate of 0.80 eV, against a bar of 0.40 and 1.71 for predicting no change", "least_change_taken_as_resolved": "0.8 eV"}}, "failed": {"a barrier's change between two metals on one substrate": "an error of 0.44 eV, against a bar of 0.40 and 0.38 for predicting no change", "work of separation": "an error in a change of 1.04 J/m², against a bar of 0.45 and 0.54 for predicting no change"}}, "known_limit": "Against measurements of liquid metals on crystals with a gap, this method's works of separation did worse than predicting no change. They are those of ideal, clean faces, and can be many times the measured ones, above all on diamond, SiC and nitrides.", "warnings": ["SrNbO₃ is taken to have no magnetic order, and so has no spin here, whether or not r²SCAN would give it a moment.", "Si₃Ge is a small ordered cell, which stands for a crystal whose mixed atoms are usually disordered. Its gap and band edges may differ from a random one's by a few tenths of an eV.", "Nothing tests how far the two crystals would react in time, or whether this interface could be grown. Other faces, endings or oxygen contents can give very different values."], "caution": "Some of these results are doubtful; see the notes after them.", "substrate": {"formula": "Si3Ge", "space_group": "P-4m2", "lattice_lengths_A": [3.868, 3.868, 5.496], "face": "(112)", "cells_in_the_ending": 1, "outer_planes_before_relaxing": "Si₃Ge, Si₃Ge at 2.0 Å", "on_the_relaxed_bare_face": "each element's outermost atom lies at a depth of 0.0 Å for Ge and 0.3 Å for Si", "hse06_gap_eV": 0.82, "r2scan_rvv10_gap_without_spin_orbit_coupling_eV": 0.47, "spin_orbit_coupling_included": true, "bare_ionisation_energy_eV": 5.25, "bare_electron_affinity_eV": 4.43}, "film": {"formula": "SrNbO3", "space_group": "Pnma", "lattice_lengths_A": [5.676, 8.051, 5.684], "face": "(100)", "cells_in_the_ending": 1, "outer_planes_before_relaxing": "SrNb₂O₂, O₄ at 1.4 Å, Sr₂Nb₂O₂ at 2.9 Å (the cut goes through a plane of Sr₂Nb₂O₂, and leaves it partly filled, with SrNb₂O₂)", "on_the_relaxed_bare_face": "each element's outermost atom lies at a depth of 0.0 Å for O, 1.1 Å for Sr and 1.3 Å for Nb", "note": "The lattice lengths are the unstrained crystal's, and the bare levels the strained film's.", "bare_work_function_eV": 3.66}, "fit": "1 cell of SrNbO₃(100) on 1 of Si₃Ge(112), with [001] along [1-10], in 42.4 Å² and 102 atoms; the film is strained by −3.7% and −3.8% in the plane and +3.7% along its normal", "values": {"electron_barrier_eV": 0.49, "hole_barrier_eV": 0.34, "work_of_separation_J_per_m2": 2.09, "shortest_distance_across_A": 2.54, "interface_dipole_eV": -1.26}, "standard_errors": {}, "definitions": {"electron_barrier_eV": "The substrate's conduction edge less the Fermi level.", "hole_barrier_eV": "The Fermi level less the substrate's valence edge.", "work_of_separation_J_per_m2": "The energy to part the interface into two relaxed slabs, with the film still strained.", "shortest_distance_across_A": "The shortest distance between an atom of the substrate and one of the film.", "interface_dipole_eV": "How far joining raises the film's levels against the substrate's, from where a common vacuum level puts them."}, "search": ["the learned potential PET-MAD, with D3's dispersion, relaxed 48 placings of 3 pairs of endings, and has a work of separation of 2.15 J/m² for this one", "Si₃Ge ends, before relaxing and in one cell of its face, in Si₃Ge, Si₃Ge at 2.0 Å", "SrNbO₃ ends, before relaxing and in one cell of its face, in SrNb₂O₂, O₄ at 1.4 Å, Sr₂Nb₂O₂ at 2.9 Å (the cut goes through a plane of Sr₂Nb₂O₂, and leaves it partly filled, with SrNb₂O₂)", "Si₃Ge's indices are on its ordered cell's axes, and its (112) is the (110) face of its parent diamond structure", "the far face of Si₃Ge, away from the interface, is capped with hydrogen, which the count of atoms includes"], "other_endings": ["in the same DFT with SrNbO₃ ending in O₂, Sr₂Nb₂O₂ at 1.3 Å, O₄ at 2.7 Å (the cut goes through a plane of O₄, and leaves it partly filled, with O₂), which ranks 0.21 J/m² behind: electron barrier 0.35 eV, hole barrier 0.48 eV, dipole −1.59 eV and work of separation 1.96 J/m², with a bare work function of 3.19 eV for SrNbO₃ and O–Si nearest across (its joined cell's furthest atom, of O, moved 0.47 Å; less sure, for states deep in a bare slab's gap)", "in the same DFT with SrNbO₃ ending in Sr, O₄ at 1.4 Å, Sr₂Nb₂O₂ at 2.8 Å (the cut goes through a plane of Sr₂Nb₂O₂, and leaves it partly filled, with Sr), which ranks 0.83 J/m² behind: electron barrier 0.48 eV, hole barrier 0.34 eV, dipole −2.65 eV and work of separation 1.30 J/m², with a bare work function of 2.26 eV for SrNbO₃ and Sr–Si nearest across (its joined cell's furthest atom, of Sr, moved 1.49 Å; less sure, for states deep in a bare slab's gap and a rearranged joined cell)"], "bonding": "shortest distance across 2.54 Å (Nb–Si, the film's atom first); contacts within 1.17 times their covalent radii and 0.7 Å of both atoms' shortest: Nb–Si 11.8 per nm² at 2.54–3.06 Å, Nb–Ge 2.4 per nm² at 2.56 Å, Sr–Si 2.4 per nm² at 3.27 Å", "structure": {"cell_A": [[5.47, 0.0, 0.0], [0.0, 7.754, 0.0], [0.0, 0.0, 53.76]], "symbols": "Si Ge Si Si Si Ge Si Si Si Ge Si Si Si Ge Si Si Si Ge Si Si Si Ge Si Si Si Ge Si Si Si Ge Si Si Si Ge Si Si Si Ge Si Si Si Ge Si Si Si Ge Si Si H H H H Sr O O O O Sr O Nb Nb O Sr O O O O Sr O Nb Nb O Sr O O O O Sr O Nb Nb O Sr O O O O Sr O Nb Nb O Sr O O O O Sr O Nb Nb O", "substrate_atoms": 52, "positions_from_the_learned_potential_A": [[1.41, 3.8, 8.64], [2.72, 5.78, 8.65], [2.72, 1.87, 8.67], [1.35, 7.72, 8.67], [4.11, 1.85, 10.56], [0.01, 3.82, 10.56], [5.47, 7.69, 10.58], [4.1, 5.77, 10.59], [1.37, 7.66, 12.49], [2.73, 1.87, 12.51], [2.74, 5.75, 12.51], [1.37, 3.84, 12.53], [4.1, 5.72, 14.42], [0.0, 7.68, 14.44], [0.0, 3.8, 14.44], [4.1, 1.89, 14.46], [1.37, 3.79, 16.36], [2.74, 5.75, 16.38], [2.74, 1.88, 16.38], [1.37, 7.71, 16.4], [4.1, 1.86, 18.3], [0.0, 3.82, 18.32], [0.0, 7.7, 18.32], [4.1, 5.78, 18.34], [1.37, 7.69, 20.24], [2.74, 1.89, 20.26], [2.74, 5.77, 20.26], [1.37, 3.85, 20.28], [4.1, 5.76, 22.18], [0.0, 7.72, 22.2], [0.0, 3.84, 22.2], [4.1, 1.92, 22.22], [1.37, 3.83, 24.12], [2.74, 5.79, 24.14], [2.74, 1.91, 24.14], [1.37, 7.75, 24.16], [4.09, 1.88, 26.07], [5.47, 3.84, 26.07], [5.46, 7.73, 26.06], [4.11, 5.81, 26.09], [1.38, 7.69, 27.96], [2.75, 1.91, 28.07], [2.75, 5.78, 28.0], [1.38, 3.87, 28.02], [3.9, 5.74, 30.04], [0.15, 7.67, 29.98], [0.08, 3.89, 29.96], [4.01, 1.94, 30.11], [0.53, 3.8, 7.43], [3.62, 5.8, 7.41], [3.58, 1.84, 7.44], [0.48, 7.72, 7.45], [4.43, 1.91, 46.35], [0.27, 3.7, 45.27], [0.27, 0.11, 45.28], [3.05, 3.49, 45.09], [3.04, 0.32, 45.08], [1.66, 5.78, 44.57], [4.71, 1.91, 43.5], [4.47, 7.72, 43.87], [4.46, 3.86, 43.87], [4.11, 5.79, 43.87], [1.71, 1.91, 43.75], [0.53, 4.21, 42.54], [0.53, 7.35, 42.55], [3.27, 3.72, 42.2], [3.27, 0.09, 42.2], [4.46, 5.78, 41.09], [1.43, 1.91, 41.07], [1.7, 7.7, 40.95], [1.7, 3.87, 40.95], [1.99, 5.78, 40.74], [4.38, 1.91, 40.82], [0.21, 4.04, 39.6], [0.2, 7.52, 39.6], [2.94, 3.65, 39.37], [2.94, 0.16, 39.37], [1.66, 5.78, 38.15], [4.69, 1.9, 38.07], [4.43, 7.72, 38.02], [4.43, 3.84, 38.02], [4.17, 5.78, 37.96], [1.73, 1.91, 37.89], [0.45, 4.04, 36.7], [0.45, 7.53, 36.7], [3.17, 3.66, 36.47], [3.17, 0.15, 36.47], [4.45, 5.78, 35.15], [1.43, 1.91, 35.34], [1.69, 7.74, 35.05], [1.69, 3.82, 35.05], [1.94, 5.78, 35.12], [4.41, 1.91, 34.99], [0.2, 4.01, 33.86], [0.2, 7.55, 33.85], [2.93, 3.68, 33.59], [2.93, 0.13, 33.58], [1.61, 5.76, 32.38], [4.95, 1.91, 32.65], [4.39, 0.06, 32.17], [4.39, 3.75, 32.14], [4.37, 5.78, 32.58]], "relaxed_positions_A": [[1.41, 3.8, 8.64], [2.72, 5.78, 8.65], [2.72, 1.87, 8.67], [1.35, 7.72, 8.67], [4.11, 1.85, 10.56], [0.01, 3.82, 10.56], [5.47, 7.69, 10.58], [4.1, 5.77, 10.59], [1.37, 7.66, 12.49], [2.73, 1.87, 12.51], [2.74, 5.75, 12.51], [1.37, 3.84, 12.53], [4.1, 5.72, 14.42], [0.0, 7.68, 14.44], [0.0, 3.8, 14.44], [4.1, 1.89, 14.46], [1.37, 3.79, 16.36], [2.74, 5.75, 16.38], [2.74, 1.88, 16.38], [1.37, 7.71, 16.4], [4.1, 1.86, 18.3], [0.0, 3.82, 18.32], [0.0, 7.7, 18.32], [4.1, 5.78, 18.34], [1.37, 7.69, 20.24], [2.74, 1.89, 20.26], [2.74, 5.77, 20.26], [1.37, 3.85, 20.28], [4.1, 5.76, 22.18], [0.0, 7.72, 22.2], [0.0, 3.84, 22.2], [4.1, 1.92, 22.22], [1.37, 3.83, 24.12], [2.74, 5.79, 24.14], [2.74, 1.91, 24.14], [1.37, 7.75, 24.16], [4.07, 1.89, 26.08], [5.47, 3.83, 26.07], [5.46, 7.73, 26.07], [4.11, 5.8, 26.09], [1.37, 7.69, 27.97], [2.75, 1.9, 28.09], [2.75, 5.79, 28.0], [1.38, 3.88, 28.03], [3.88, 5.75, 30.06], [0.18, 7.64, 30.02], [0.09, 3.93, 29.98], [4.08, 1.93, 30.1], [0.53, 3.8, 7.43], [3.62, 5.8, 7.41], [3.58, 1.84, 7.44], [0.48, 7.72, 7.45], [4.46, 1.91, 46.39], [0.3, 3.7, 45.31], [0.3, 0.12, 45.31], [3.07, 3.49, 45.12], [3.07, 0.33, 45.12], [1.69, 5.79, 44.61], [4.73, 1.91, 43.54], [4.49, 7.72, 43.91], [4.49, 3.86, 43.91], [4.13, 5.79, 43.91], [1.74, 1.91, 43.79], [0.55, 4.22, 42.58], [0.56, 7.36, 42.58], [3.29, 3.73, 42.24], [3.29, 0.1, 42.23], [4.49, 5.79, 41.13], [1.46, 1.91, 41.11], [1.72, 7.7, 40.99], [1.72, 3.88, 40.98], [2.01, 5.79, 40.78], [4.41, 1.91, 40.85], [0.23, 4.05, 39.64], [0.23, 7.53, 39.64], [2.96, 3.66, 39.41], [2.96, 0.16, 39.41], [1.68, 5.79, 38.18], [4.71, 1.91, 38.1], [4.45, 7.73, 38.05], [4.45, 3.85, 38.05], [4.19, 5.79, 38.0], [1.75, 1.91, 37.92], [0.47, 4.02, 36.74], [0.47, 7.56, 36.74], [3.19, 3.68, 36.5], [3.19, 0.14, 36.5], [4.46, 5.79, 35.18], [1.52, 1.91, 35.33], [1.7, 7.75, 35.11], [1.7, 3.83, 35.11], [1.95, 5.79, 35.15], [4.43, 1.91, 35.05], [0.2, 3.99, 33.9], [0.19, 7.6, 33.91], [2.94, 3.72, 33.58], [2.93, 0.11, 33.57], [1.61, 5.77, 32.42], [4.97, 1.91, 32.71], [4.4, 0.09, 32.24], [4.41, 3.74, 32.23], [4.5, 5.8, 32.64]], "largest_force_eV_per_A": 0.04}, "notes_on_the_results": {"warnings": ["Alone, the slab of Si₃Ge has states deep in its gap, as a face that isn't fully reconstructed does. Its bare levels, the dipole and the work may therefore be far from a real surface's, and so may the line-up where the crystals hardly bond.", "Alone, the slab of SrNbO₃ has rearranged, moving an atom of O by 2.1 Å. Its bare levels are that slab's, and the work is measured against it."]}, "run_times": ["structure search with the learned potential PET-MAD and D3 (102 atoms): 345 s on 16 vCPUs (Intel Xeon).", "r²SCAN+rVV10 potentials and edges of a bulk crystal in our DFT code (4 atoms): 4 s on 16 vCPUs (AMD EPYC).", "HSE06 band edges of a bulk crystal in our DFT code (4 atoms): 7 s on 16 vCPUs (AMD EPYC).", "r²SCAN+rVV10 relaxation of a slab in our DFT code, 3 runs (50 to 102 atoms): 253 to 1,344 s each on 16 vCPUs (Intel Xeon).", "r²SCAN+rVV10 single point of a slab in our DFT code, 3 runs (50 to 102 atoms): 150 to 910 s each on 16 vCPUs (Intel Xeon).", "r²SCAN+rVV10 relaxation of a slab in our DFT code, 4 runs (50 to 102 atoms): 104 to 548 s each on 16 vCPUs (Intel Xeon).", "r²SCAN+rVV10 single point of a slab in our DFT code, 4 runs (50 to 102 atoms): 46 to 212 s each on 16 vCPUs (AMD EPYC, Intel Xeon)."]}